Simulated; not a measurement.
{"formula": "Sc5Sn2Sb2", "space_group": "Cmce", "property": "magnetic ground state among collinear orders", "method": {"name": "r²SCAN", "program": "dft", "known_error": "On metals with no moment on V to Ni or in an f shell in our tests, it told rightly whether a magnet has a net moment or is an antiferromagnet in 4 of 7, gave moments to 7 of 18 that have no magnetic order, and made weak magnets' moments several times too large. Its competing phases and elements may have used any of our builds. Put on one zero, their energies agreed within 0.13 meV per atom in nine of ten, but about one magnetic run in fifty ended in another state."}, "notes": ["The moments are spins alone, and a site's is that within a sphere whose radius is about 0.4 of its atom's shortest bond.", "A label such as Sc1 counts that element's sites, in the structure's order.", "The values with spin–orbit coupling rest on a further run, with no atom moved and the spins started along c. All the others leave it out.", "The polarisation is averaged over about 0.1 eV."], "caution": "Some of these results are doubtful; see the notes after them.", "structure": {"cell": {"a": 14.51, "b": 7.705, "c": 7.713}, "sites": [["Sc", "4a", 0, 0, 0], ["Sc", "16g", 0.1352, 0.1632, 0.337], ["Sn", "8f", 0, 0.1394, 0.6384], ["Sb", "8d", 0.2029, 0, 0]], "relaxed_in": "r²SCAN", "starting_structure": "a guess, made by putting other elements into another crystal's structure, and relaxing or resizing it with learned potentials"}, "values": {"magnetic_order": "ferromagnetic", "kind_of_order_is_decided_in_this_method": true, "net_moment_μB_per_formula_unit": 1.2, "magnetisation_T": 0.065, "site_moments_μB": {"Sc1": 0.12, "Sc2": 0.16}, "spin_polarisation_at_fermi_level_percent": 68, "with_spin_orbit": {"sizes_of_spin_moments_μB": {"Sc": 0.15}, "net_spin_moment_μB_per_formula_unit": 1.2}, "without_it_on_the_same_k_points": {"sizes_of_spin_moments_μB": {"Sc": 0.15}, "net_spin_moment_μB_per_formula_unit": 1.2}, "list_of_orders": [{"order": "parallel spins", "energy_meV_per_magnetic_atom": 0}, {"order": "no moments", "energy_meV_per_magnetic_atom": 8.7}]}, "ground_state": {"method": "r²SCAN", "program": "dft", "energy_above_hull_meV_per_atom": 0}, "notes_on_the_results": {"notes": ["By their coarse meshes of k-points, the list's energies can be several meV off.", "DFT often gives a metal weak moments that the real one lacks, so this one's may not be real.", "This is the lowest state found from 17 collinear starts. The list's distances and energies, per Sc, are from rougher runs with fewer k-points, on the structure relaxed from parallel spins. With the two compared states relaxed and with the full k-points, the best other state lies 8.4 meV per Sc higher."]}}